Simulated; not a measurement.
{"property": "migration barrier, by several methods", "host": "YF3", "host_structure": "orthorhombic", "defect": "vacancy of Y", "charge": -3, "unpaired_electrons": 0, "definition": "One hop of an atom of Y into the fully charged vacancy, over the second shortest distance between two sites of that element (in r²SCAN's perfect crystal, 3.85 Å), counted from the lower of its two ends. It had one elastic band, and no other path or form was sought, so it needn't be the barrier to long-range diffusion. That charge needn't be the stable one.", "in_every_method": "The structures are r²SCAN's, in fixed supercells on the host's r²SCAN lattice, and the other methods' values are at those. A method shares the doubts of those that it builds on. There is no zero-point, thermal or spin–orbit term, and the two functionals have no added dispersion term. The supercells have no spin polarisation. A charged cell has a uniform background, and no correction, which would nearly cancel in a barrier.", "check_against_measurements": "The measured barriers were in cubic halides, LiH, MgO and SrTiO₃, and all but one were under 1 eV, so they say little of other oxides, nitrides or higher charges, whose errors may be several times as large.", "methods": [{"method": "r²SCAN", "program": "dft", "how": "Plane-wave PAW DFT at 520 eV, in 256 sites. The structures were relaxed with Γ alone, and the value is from single points with one mean-value k-point.", "known_error": "It missed 18 measured barriers of vacancies in simple salts and oxides by 0.10 eV on average (at worst 0.34 too low).", "doubts": ["Some of these results are doubtful; see the notes after them."], "barrier_eV": 2.79, "energies_of_the_band's_images_as_relaxed_eV": [0.0, 1.23, 2.68, 2.79, 2.09, 0.69, 0.0], "notes_on_the_results": {"doubts": ["In 64 sites r²SCAN's value is 2.99 eV, so it may not be converged with the cell's size."]}}, {"method": "HSE06", "program": "dft", "how": "r²SCAN's value, plus the change from r²SCAN to HSE06 in self-consistent single points, in 64 sites at 520 eV with 2×2×2 k-points.", "known_error": "It missed 18 measured barriers of vacancies in simple salts and oxides by 0.12 eV on average (at worst 0.38 too low).", "doubts": ["Some of these results are doubtful; see the notes after them."], "barrier_eV": 2.64, "notes_on_the_results": {"doubts": ["r²SCAN's value in the smaller cell, where this and the later corrections are taken, differs from the larger cell's by 0.21 eV."]}}, {"method": "RPA+ on r²SCAN's orbitals", "program": "dft", "how": "r²SCAN's value, plus the change from r²SCAN to exact exchange with random-phase correlation and a local short-range correction, evaluated once on r²SCAN's orbitals. That is for the whole cell of 64 sites at 500 eV, without the cores' correlation, at the one k-point (½, ½, 0).", "known_error": "It missed 18 measured barriers of vacancies in simple salts and oxides by 0.09 eV on average (at worst 0.33 too low). Another k-point moved its change by up to 0.24 eV in a test with a small gap, and by 0.03 or less in four others.", "barrier_eV": 2.86, "each_run_with_its_scf": ["7.7 minutes on 32 vCPUs, with 14 GiB", "7.7 minutes on 32 vCPUs, with 13 GiB"]}, {"method": "RPA+ on HSE06's orbitals", "program": "dft", "how": "HSE06's value, plus the change from HSE06 to exact exchange with random-phase correlation and a local short-range correction, evaluated once on HSE06's orbitals. That is for the whole cell of 64 sites at 500 eV, without the cores' correlation, at the one k-point (½, ½, 0).", "known_error": "It missed 18 measured barriers of vacancies in simple salts and oxides by 0.09 eV on average (at worst 0.34 too low). Other k-points moved its change by up to 0.05 eV in five hops in Si and Ge.", "barrier_eV": 2.86, "each_run_with_its_scf": ["8.9 minutes on 32 vCPUs, with 18 GiB", "8.7 minutes on 32 vCPUs, with 19 GiB"]}, {"method": "CCSD(T) embedded in RPA+", "program": "dft", "how": "The value in RPA+ on HSE06's orbitals, plus the change when coupled cluster with singles, doubles and perturbative triples replaces it for a region around the defect, in the same cell and at the same k-point. It keeps about 8 to 11 virtual natural orbitals for each occupied one, with an MP2 correction for more. The rest of the crystal stays in RPA+.", "known_error": "It missed 18 measured barriers of vacancies in simple salts and oxides by 0.09 eV on average (at worst 0.34 too low). A larger region or more virtual orbitals moved it by up to 0.03 eV in five simple closed-shell hops.", "why_null": "It wasn't run, since a region of whole shells, with all the nearest neighbours of the atoms that change, would have over about 48 occupied orbitals, the limit that was set for these machines' memory.", "barrier_eV": null}], "structures": {"about": "r²SCAN's places in the smaller cell, in Å, of the atoms near the change, at the minimum and then at the saddle, where like atoms are paired by nearness.", "unit_cell_ang": [[0.0, 0.0, 4.377], [6.374, 0.0, 0.0], [0.0, 6.862, 0.0]], "supercell_ang": [[6.374, 6.862, 0.0], [-6.374, 6.862, 0.0], [-6.374, 0.0, 8.754]], "atoms": ["Y 0.00 0.00 0.00 → -1.02 -1.49 -0.41", "F -1.85 1.42 0.30 → -1.74 0.52 0.14", "F -1.87 -1.06 0.28 → -2.70 -1.77 0.76", "F 0.44 -1.97 -0.80 → 0.95 -1.96 -0.82", "Y -3.15 0.07 1.62 → -3.24 0.08 1.76", "F -0.93 0.10 -2.10 → -0.90 -0.15 -2.20", "F -2.97 -1.98 -1.98 → -2.78 -1.90 -1.80", "Y -1.61 3.52 -0.58 → -1.56 3.57 -0.56", "F -2.97 -2.05 2.48 → -3.27 -1.95 2.97", "F 1.33 -1.20 1.46 → 1.41 -1.19 1.50", "F 1.31 1.33 1.39 → 1.38 1.40 1.55", "F 2.25 0.06 -0.63 → 2.52 0.15 -0.63", "F 0.22 2.19 -0.81 → 0.08 2.28 -0.89", "F -0.61 -3.34 1.81 → -0.49 -2.96 1.35", "F -4.13 -3.35 0.12 → -4.24 -3.48 0.03", "F -0.95 0.08 2.36 → -1.16 -0.10 2.52", "F -2.93 2.22 2.47 → -2.83 2.23 2.40", "F -2.94 2.23 -1.90 → -2.85 2.14 -1.83", "F -5.06 -1.16 1.39 → -5.15 -1.13 1.40", "F -4.12 0.11 -0.63 → -4.19 0.11 -0.72", "F -0.66 3.52 1.52 → -0.67 3.47 1.51", "F -3.77 3.52 0.20 → -3.63 3.40 0.23", "Y -4.80 -3.34 2.15 → -4.82 -3.36 2.09", "F -0.48 -3.34 -3.08 → -0.49 -3.15 -2.91", "F -2.97 -4.64 2.48 → -2.83 -4.48 2.40", "Y -3.15 0.05 -2.70 → -3.17 0.10 -2.79"]}, "run_times": ["r²SCAN relaxation of the crystal, in the DFT code (16 atoms): 24 s on 16 vCPUs (AMD EPYC).", "r²SCAN relaxation, in the DFT code, 4 runs (63 to 255 atoms): 11 to 71 s each on 16 vCPUs (AMD EPYC).", "r²SCAN elastic band, in the DFT code, 2 runs (63 to 255 atoms): 65 to 249 s each on 32 vCPUs (AMD EPYC, Intel Xeon).", "r²SCAN single point, in the DFT code, 4 runs (63 to 255 atoms): 12 to 55 s each on 16 vCPUs (AMD EPYC).", "HSE06 single point, in the DFT code, 2 runs (63 atoms): 59 to 69 s each on 16 vCPUs (AMD EPYC).", "RPA+ single point on r²SCAN's orbitals, in the DFT code, 2 runs (63 atoms): 460 to 466 s each on 32 vCPUs (AMD EPYC).", "RPA+ single point on HSE06's orbitals, in the DFT code, 2 runs (63 atoms): 525 to 535 s each on 32 vCPUs (AMD EPYC)."]}